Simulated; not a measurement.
{"capacitor": "A film of polar (Pca2₁) Hf₀.₅Zr₀.₅O₂ (001), 8 cation planes thick, at the polar bulk's lattice, between W(110) electrodes, polarised upwards, with one added O atom between cation planes 4 and 5", "model": "It's a periodic stack at 0 K, which starts as one domain with abrupt, coherent interfaces, though the search may move their outermost anions. One slab of the electrode joins the film's top to the next image's bottom, which shorts the capacitor. The cell's area is 79.2 Å², each plane has 6 of the film's cations, and the electrodes are strained onto it. The alloy is one ordered arrangement, with the same composition in every layer, so its gap can differ from a random alloy's. Unless a change is named, the film starts stoichiometric, with each face ending in half of a plane of O, one for each outermost cation. Polarisation is counted from the cubic fluorite's, with every O kept between its two planes of cations.", "method": "Plane-wave PAW DFT in VASP 6.6.1 at 520 eV, with 2 irreducible k-points, Gaussian smearing of 0.15 eV and no spin. For each face the learned potential PET-MAD proposed structures, from a basin-hopping search of the registry and the outermost atoms' places, at one orientation of the electrode. Where it found several low ones, they were ranked by three DFT steps each, in a film of 6 cation planes whose middle was held as in the bulk. The whole stack's atoms and its third cell vector were then relaxed in r²SCAN+rVV10, with PET-MAD proposing the steps. Every other method is a single point on that structure. In that relaxed stack PET-MAD tried 24 places for the atom. PET-MAD can miss a charged form or a better site, so a last start was copied from the ion that DFT found in another of our calculations. After three DFT steps the potential's best starts, and then that one, had 2.65 eV, 2.72 eV and 0.00 eV over the one that was relaxed in r²SCAN+rVV10, as a neutral cell. The defect repeats every 79 Å² (1.3×10¹⁴ cm⁻²), with its nearest image 5.2 Å away. A defect can trade electrons with the electrodes, and a charged one is then a sheet of charge, which can cost more than a dilute one would. The O comes from O₂ at 0 K, with no zero-point energy or correction of the molecule's binding. Where atoms took each other's sites, the defect is given where it ended. The bands' shifts are those of the electrostatic potential at the cations. A barrier is the distance from the Fermi level to the film's band edge, extrapolated to its outermost cations along the straight line of the electrostatic potential at its middle's atoms, whose slope is the field. In a polar (001) fluorite that line is fitted with a tail from each face, which falls to 31% a plane, so its field is the one that the middle would have without the faces' distortions. r²SCAN+rVV10's edges are those of a crystal that repeats the film's middle, on a Γ-centred mesh and without spin–orbit coupling. A layer's offset is null where it lacks a fifth or more of the bulk's anions.", "known_errors": "These energies have no measured values to be checked against. Faces of nearly the same energy can have very different barriers, and the search can miss a lower one. Between HfO₂, Hf₀.₅Zr₀.₅O₂ and ZrO₂ on one electrode, beyond the usual shift between those films, 30% of the barriers differed by over 0.25 eV (14% of their mean), and the worst by 2.5 eV, which can reverse the change on switching. So such a difference may come from the face that was found, and not from the film or electrode.", "numerical_checks": "The relaxation took 19 DFT points, and left a largest force of 0.055 eV/Å. A single point with spin ended with no moment over 0.05 µB.", "doubts": ["Some of these results are doubtful; see the notes after them."], "the_film's_bulk": {"lattice": "stress-free", "atoms_in_its_cell": 12, "that_cell's_r²SCAN+rVV10_edges_A": [5.245, 5.035, 5.057], "angles_deg": [90.0, 90.0, 90.0], "gaps_eV": {"r²SCAN+rVV10": 4.59, "PBEsol": 4.03, "LDA": 3.97, "RPBE": 4.14, "TASK": 5.33, "HSE06": 5.75}, "the_polar_phase's_r²SCAN+rVV10_polarisation_across_the_film_uC_per_cm2": 54.7, "its_PBEsol_optical_permittivity": 5.22}, "the_electrodes": {"crystal": "bcc W", "face": "W(110)", "r²SCAN+rVV10_bulk_a_b_c_A": [3.153, 3.153, 3.153], "principal_strains_to_fit_the_film_percent": [2.1, 0.3], "atomic_planes": 5, "atoms_in_its_first_plane": {"W": 11}}, "energy_to_make_it_eV": {"r²SCAN+rVV10": -1.44, "PBEsol": -1.25, "LDA": -1.6, "RPBE": -0.86, "the_methods_agree_in_sign": "yes", "PBEsol_on_a_finer_k-mesh": -1.25}, "without_the_defect": {"outcome": "It stays polar, with 107% of the bulk's polarisation across its middle.", "r²SCAN+rVV10_barriers_at_the_bottom_and_top_eV": {"for_electrons": [1.56, 2.04], "for_holes": [3.06, 2.58]}, "r²SCAN+rVV10_upward_field_MV_per_cm": 2.7}, "r²SCAN+rVV10_surroundings": {"the_moved_or_added_atom": {"height_above_the_bottom_cation_plane_A": 9.1, "its_nearest_atoms_A": "Hf 2.04; Hf 2.05; Zr 2.11; O 2.37; O 2.51; O 2.53; O 2.68; O 2.73", "Bader_charge_e": -1.3}, "electrons_that_the_electrode's_own_atoms_gain_at_the_bottom_and_top_by_Bader": [-0.39, -0.2], "cation_planes_from_the_bottom": {"height_A": [0.0, 2.48, 4.95, 7.45, 10.05, 12.58, 15.12, 17.6], "cations'_offset_above_their_layer's_anions_A": [null, 0.4, 0.4, 0.43, 0.38, 0.25, 0.27, null], "that_offset_in_the_bulk_A": [0.29, 0.29, 0.29, 0.29, 0.29, 0.29, 0.29, 0.29], "states_at_the_Fermi_level_per_eV_and_cation": [0.077, 0.0036, 0.00028, 2.8e-05, 6.1e-05, 0.00067, 0.0091, 0.21], "cations'_mean_Bader_charge_e": [2.49, 2.67, 2.67, 2.67, 2.67, 2.67, 2.67, 2.32], "that_offset_without_the_defect_A": [null, 0.29, 0.31, 0.31, 0.31, 0.32, 0.32, null], "the_defect's_shift_of_the_bands_against_the_Fermi_level_eV": [0.27, 0.53, 0.52, 0.37, 0.22, 0.19, 0.2, -0.04]}}, "r²SCAN+rVV10_structure": {"formula": "O97Hf24Zr24W55", "cell_A": [[5.245, 0.0, 0.0], [0.005, 15.105, 0.0], [-0.382, 3.797, 31.854]], "only_these_atoms_are_printed": "those within 4.5 Å of the defect", "atoms_x_y_z_A": "O 0.49 6.91 4.69; O 1.31 4.02 6.16; O 1.28 9.11 6.24; O 3.98 8.66 6.24; O 4.60 5.89 6.91; O 2.05 6.82 6.92; Zr 2.79 4.97 7.28; Hf 0.20 7.67 7.41; Hf 0.16 2.72 7.49; Zr 2.79 9.98 7.52; O 1.31 4.07 8.72; O 3.98 3.85 8.75; O 1.30 9.11 8.80; O 3.85 8.54 8.81; O 0.79 6.67 9.10; Zr 2.57 2.69 9.96; Hf 5.05 9.97 10.07; Zr 2.33 7.70 10.10; Hf 0.06 5.05 10.11; O 3.50 6.06 10.53; O 1.50 3.93 11.24; O 4.08 3.70 11.31; O 1.36 9.01 11.40; O 1.07 6.37 11.43; O 4.07 8.64 11.43; Zr 2.70 5.22 12.46; Hf 0.23 7.75 12.79"}, "notes_on_the_results": {"doubts": ["Atoms near the defect ended up to 1.3 Å from their sites, so the energy includes their moving, and it may be spread over several sites.", "Atoms of the film over 6 Å from the defect moved by up to 0.6 Å, so the energy includes a change in the film itself."]}, "run_times": ["r²SCAN+rVV10 relaxation of the film's bulk crystal in VASP (12 atoms): 974 s on 32 vCPUs (AMD EPYC).", "r²SCAN+rVV10, PBEsol, LDA, RPBE, TASK band edges of the film's bulk crystal in VASP (12 atoms): 110 s on 32 vCPUs (AMD EPYC).", "HSE06 band edges of the film's bulk crystal in VASP (12 atoms): 2,856 s on 32 vCPUs (AMD EPYC).", "r²SCAN+rVV10 Berry phases and PBEsol optical permittivity of the film's bulk crystal in VASP (12 atoms): 1,084 s on 32 vCPUs (AMD EPYC).", "r²SCAN+rVV10 relaxation of an electrode's bulk crystal in VASP (2 atoms): 181 s on 16 vCPUs (AMD EPYC).", "r²SCAN+rVV10 relaxation and single points of a molecule in VASP (2 atoms): 313 s on 16 vCPUs (AMD EPYC).", "search for an interface's structure with the learned potential PET-MAD, 2 runs (127 atoms): 578 to 656 s each on 32 vCPUs (Intel Xeon).", "first relaxation of a capacitor with the learned potential PET-MAD, 8 runs (163 to 199 atoms): 20 to 67 s each on 8 vCPUs (AMD EPYC).", "r²SCAN+rVV10 relaxation of a capacitor in VASP, with steps from PET-MAD, 13 runs (163 to 200 atoms): 1,270 to 4,122 s each on 32 vCPUs (AMD EPYC, Intel Xeon).", "search for a defect's site with the learned potential PET-MAD (199 atoms): 126 s on 32 vCPUs (AMD EPYC).", "r²SCAN+rVV10 single point of a capacitor in VASP, with Bader charges by critic2, 2 runs (199 to 200 atoms): 2,313 to 2,316 s each on 32 vCPUs (AMD EPYC).", "PBEsol, LDA, RPBE single points of a capacitor in VASP, 2 runs (199 to 200 atoms): 1,621 to 2,133 s each on 32 vCPUs (AMD EPYC).", "PBEsol single point of a capacitor in VASP, 2 runs (199 to 200 atoms): 1,795 to 2,415 s each on 32 vCPUs (AMD EPYC, Intel Xeon).", "r²SCAN+rVV10 single point of a capacitor with spin in VASP, 2 runs (199 to 200 atoms): 2,469 to 4,345 s each on 32 vCPUs (AMD EPYC).", "tighter r²SCAN+rVV10 single point of a capacitor with spin in VASP (199 atoms): 4,264 s on 32 vCPUs (AMD EPYC).", "TASK single point of a capacitor in VASP (199 atoms): 2,053 s on 32 vCPUs (AMD EPYC).", "r²SCAN+rVV10 band edges and Berry phase of a crystal that repeats the film's middle in VASP (12 atoms): 81 s on 32 vCPUs (AMD EPYC)."]}